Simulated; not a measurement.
{"series": "Adsorption of OHx on GaN(10-10), with one NH₂ on each top Ga and one H on each top N", "what_changes": "the number of H", "about": "These values are gathered from the members' own records, and the series may have further members that aren't given here. A pair of members is compared in the methods that have both. The methods disagree on it if two put it in opposite orders, each by more than any stated margin, and it's otherwise too close to tell if one is within that margin. Signs are counted likewise. A percentage is null where the mean size is within the margin. Agreement between methods doesn't show that they're right.", "quantities": [{"quantity": "adsorption energy, in eV", "methods_and_checks": ["Plane-wave PAW DFT, with one adsorbate in a periodic slab's cell. A learned potential proposed the poses, r²SCAN+rVV10 relaxed the best, and the other functionals took its lowest structure, which they relaxed again on metals and left as it was elsewhere, so another form may be lower in them. Each value is for the lowest structure found in which the adsorbate stays whole, counted from the clean slab and the free adsorbate, and is negative for binding. A member that reacted in every start, or in effect in its lowest structure, is missing. Reactions weren't searched for and no barrier was calculated, so a member with no remark on a lower product may be only metastable too. Members can also differ in their cell, as each one's coverage shows, and unlike surfaces in their slab's thickness and in how fully they're ended."], "members": [{"member": "O", "note": "1.0 per nm²; O bonded to the surface's N at 1.41 Å, hydrogen-bonded; the search also met a lower product of a reaction, at -3.29 eV in r²SCAN+rVV10; its class is unchecked against measurements", "r²SCAN+rVV10": -2.81, "rev-vdW-DF2": -3.2, "RPBE-D3": -2.88, "HSE06-D3": -2.74, "ωB97M-V": -2.65}, {"member": "OH", "note": "1.0 per nm²; hydrogen-bonded; the search also met a lower product of a reaction, at -1.40 eV in r²SCAN+rVV10; its class is unchecked against measurements", "r²SCAN+rVV10": -0.92, "rev-vdW-DF2": -1.14, "RPBE-D3": -0.94, "HSE06-D3": -0.67, "ωB97M-V": -0.46}, {"member": "H2O", "note": "1.0 per nm²; hydrogen-bonded; its class is unchecked against measurements", "r²SCAN+rVV10": -0.58, "rev-vdW-DF2": -0.51, "RPBE-D3": -0.49, "HSE06-D3": -0.54, "ωB97M-V": -0.49}], "agreement": {"margin": 0.05, "all methods": {"on_each_member's_sign": {"agree": 3, "disagree": 0}, "on_each_pair's_order": {"agree": 2, "disagree": 0, "too_close_to_tell": 1}}, "rev-vdW-DF2 against r²SCAN+rVV10": {"on_each_member's_sign": {"agree": 3, "disagree": 0}, "on_each_pair's_order": {"agree": 3, "disagree": 0}, "mean_difference": -0.18, "mean_absolute_difference_as_percent_of_the_mean_size": 15.8, "mean_absolute_difference_in_changes_between_members_as_percent_of_their_mean_size": 20.6}, "RPBE-D3 against r²SCAN+rVV10": {"on_each_member's_sign": {"agree": 3, "disagree": 0}, "on_each_pair's_order": {"agree": 3, "disagree": 0}, "mean_difference": 0.0, "mean_absolute_difference_as_percent_of_the_mean_size": 4.2, "mean_absolute_difference_in_changes_between_members_as_percent_of_their_mean_size": 7.2}, "HSE06-D3 against r²SCAN+rVV10": {"on_each_member's_sign": {"agree": 3, "disagree": 0}, "on_each_pair's_order": {"agree": 3, "disagree": 0}, "mean_difference": 0.12, "mean_absolute_difference_as_percent_of_the_mean_size": 8.4, "mean_absolute_difference_in_changes_between_members_as_percent_of_their_mean_size": 9.4}, "ωB97M-V against r²SCAN+rVV10": {"on_each_member's_sign": {"agree": 3, "disagree": 0}, "on_each_pair's_order": {"agree": 2, "disagree": 0, "too_close_to_tell": 1}, "mean_difference": 0.237, "mean_absolute_difference_as_percent_of_the_mean_size": 16.5, "mean_absolute_difference_in_changes_between_members_as_percent_of_their_mean_size": 16.6}}}]}